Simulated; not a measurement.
{"formula": "FrK2At3", "space_group": "P-3m1", "property": "orbital make-up of the electronic states", "method": {"name": "r²SCAN+rVV10, with Löwdin's projections of the states", "program": "our DFT code", "known_error": "In our tests on 61 crystals, our DFT code and VASP agreed within 0.05 eV on a centre and 1 point on a share nine times in ten, but another choice of orbitals often changes a share by 10 to 60% of itself, and typically moves a centre by 0.1 eV, or by 0.3 for an early metal's d and 0.7 for a metal's p."}, "notes": ["Our DFT code projects the states on free atoms' orbitals, made orthogonal by Löwdin's method, and our own script averages over energy, so counts and shares are approximate.", "A shell's centre is the mean energy of the middle 80% of its filled states, over all its element's atoms, and its marks are the means around their 10% and 90% points. Its count includes its share of the bonds, so a formally empty shell has one too.", "Energies are from the valence-band top, and states are counted down to −17 eV. A shell may have gaps between its marks, so its centre is a mean and needn't be a level. Weight in a distant band can pull a mark far out, and the centre too.", "The shares of the highest filled and the lowest empty state are means over any states that are degenerate with them. Those within 0.3 eV can differ, since a flatter band nearby can outweigh that state.", "These states are calculated without spin–orbit coupling, which would split At 6p.", "The remaining notes are on the crystal's structure and ground state.", "Nearly all the compounds of At and Fr from which the hull is built are copies of like elements' compounds, so a missing competing phase is likelier than usual.", "Spin–orbit coupling, left out unless a result names it, is strong in At. In our r²SCAN tests it raised four astatides' formation energies by 0.2 eV per At atom, lowered KAtF₄'s by as much, and narrowed the astatides' gaps by up to 0.9 eV.", "The gap in r²SCAN+rVV10 is typically 20 to 30% too narrow, by our tests.", "With spin–orbit coupling a gap in r²SCAN+rVV10 is usually too narrow, so it needn't be nearer the real one than the gap without."], "caution": "Some of these results are doubtful; see the notes after them.", "values": {"filled_shells": {"K 3p": {"electrons_per_atom": 6.0, "centre_eV": -12.64, "lower_mark_eV": -12.9, "upper_mark_eV": -12.5}, "At 6p": {"electrons_per_atom": 5.7, "centre_eV": -0.56, "lower_mark_eV": -1.1, "upper_mark_eV": -0.2}}, "shares_within_0.3_eV_of_the_valence_band_top_percent": {"At 6p": 98, "the rest": 2}, "shares_within_0.3_eV_of_the_conduction_band_bottom_percent": {"At 6p": 4, "the rest": 96}, "shares_of_the_highest_filled_state_percent": {"At 6p": 98, "the rest": 2}, "shares_of_the_lowest_empty_state_percent": {"At 6p": 1, "the rest": 99}}, "structure": {"cell": {"a": 5.222, "c": 13.064}, "sites": [["Fr", "1a", 0, 0, 0], ["K", "2d", "1/3", "2/3", 0.3471], ["At", "1b", 0, 0, 0.5], ["At", "2d", "1/3", "2/3", 0.8051]], "relaxed_in": "r²SCAN+rVV10", "starting_structure": "a guess, made by putting other elements into another crystal's structure, with its cell estimated from like compounds, by learned potentials and a fit to DFT's volumes"}, "ground_state": {"method": "r²SCAN+rVV10", "program": "our DFT code", "energy_above_hull_meV_per_atom": 26, "magnetic_order": "none"}, "notes_on_the_results": {"notes": ["The highest energy at which K 3p holds most of the states is −12.40 eV, and the next band begins 5.85 eV above that.", "The rest of the states lies in shells that aren't named, such as most elements' outer s, or in no orbital, as between the atoms. At the conduction-band bottom it is so large that the named shells are a poor description. Most metals' empty p shells aren't projected on, so their neighbours' counts and shares take in part of that weight."]}, "run_times": {"this_property": ["Our DFT code, r²SCAN+rVV10 single point with density of states (6 atoms, 108 k-points, 720-point k-mesh for the density of states): 18 s on 16 vCPUs (Intel Xeon)."]}}